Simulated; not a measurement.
{"material": "C2/c SrSiO₃(10-1) on Fm-3m GeTe(111)", "family": "junctions of semiconductors and insulators", "design": {"substrate": "GeTe Fm-3m", "film": "SrSiO3", "fit": 1}, "method": "One abrupt interface between two stoichiometric slabs in vacuum, at 0 K, with the film strained to the substrate. Indices are on the axes of each space group's standard setting. Each crystal was relaxed beforehand in r²SCAN+rVV10 in VASP. The learned potential PET-MAD ranked its faces and endings, and with D3 chose the arrangement, and but for magnetic metals and some other magnets set the film's thinning and inner displacements and each slab's far face, which DFT holds as they are. r²SCAN+rVV10 in our DFT code (PAW, 480 eV, dipole correction) relaxed up to 6 Å on each side of the interface, and the same atoms of each slab alone, for up to three pairs of endings. The values are those of the pair with the highest work of separation less the cost of its two cuts, which is the potential's less what the bare slabs gain in DFT. Band edges are those of the unstrained bulk crystals in HSE06, plus any spin–orbit shift from r²SCAN in VASP, lined up by the atoms' potentials in each slab's middle, and followed to the interface along any field there.", "check_against_measurements": {"summary": "The valence offsets were compared with published measurements on 103 pairs, whatever face was measured, and the conduction offsets on 40, many of them derived from measured gaps. They were 0.91 and 0.93 eV off (root mean square). Half of the valence offsets were within 0.38 eV, but 19 missed by over 1 eV, and the worst by 3.9 eV. Sorted afterwards, those with a face that is said to be made neutral by a partly filled plane, or with a warning of a field, did no better than predicting no change, and those with a gap of over 6 eV were about 1.2 eV off. The work and the dipole are unchecked. About a fifth of the library was added after this comparison: most of its magnets, ordered alloys and semimetals, every crystal of over 24 atoms, and those with Pr, Nd or a noble gas.", "properties": {"valence offset": {"bar": "missed, with a mean error in a change of 0.92 eV, against a bar of 0.35 and 1.76 for predicting no change", "least_change_taken_as_resolved": "0.95 eV"}, "conduction offset": {"bar": "missed, with a mean error in a change of 0.70 eV, against a bar of 0.35 and 1.42 for predicting no change", "least_change_taken_as_resolved": "0.95 eV"}}}, "known_limit": "Our DFT code often warns that a k-mesh, which is shifted off Γ, lacks the crystal's symmetry. For 107 bulk crystals with that warning, the HSE06 gaps were within 0.1 eV of VASP's. Its effect on the slabs is untested.", "warnings": ["Spin–orbit coupling may close or invert GeTe's gap, which these edges don't allow for, so they may be out by a few tenths of an eV.", "Only those faces of SrSiO₃ that have small cells were tried, so it may have one of lower energy.", "Nothing tests how far the two crystals would react in time, or whether this interface could be grown. Other faces, endings or oxygen contents can give very different values."], "caution": "Some of these results are doubtful; see the notes after them.", "substrate": {"formula": "GeTe", "space_group": "Fm-3m", "lattice_lengths_A": [5.945, 5.945, 5.945], "face": "(111)", "cells_in_the_ending": 2, "outer_planes_before_relaxing": "Ge, Te₂ at 1.7 Å", "on_the_relaxed_bare_face": "each element's outermost atom lies at a depth of 0.0 Å for Ge and 1.3 Å for Te", "hse06_gap_eV": 0.28, "r2scan_rvv10_gap_without_spin_orbit_coupling_eV": 0.12, "spin_orbit_coupling_included": true, "bare_ionisation_energy_eV": 4.43, "bare_electron_affinity_eV": 4.15}, "film": {"formula": "SrSiO3", "space_group": "C2/c", "lattice_lengths_A": [12.29, 7.119, 10.878], "face": "(10-1)", "cells_in_the_ending": 1, "outer_planes_before_relaxing": "O₂, Sr₂ at 1.0 Å, Si₂O₂ at 1.5 Å, O₄ at 1.7 Å", "on_the_relaxed_bare_face": "each element's outermost atom lies at a depth of 0.0 Å for O, 1.0 Å for Sr and 1.2 Å for Si", "note": "The lattice lengths are the unstrained crystal's, and the bare levels the strained film's.", "hse06_gap_eV": 6.46, "r2scan_rvv10_gap_without_spin_orbit_coupling_eV": 5.24, "spin_orbit_coupling_included": true, "bare_ionisation_energy_eV": 8.07, "bare_electron_affinity_eV": 1.61}, "fit": "1 cell of SrSiO₃(10-1) on 6 of GeTe(111), with [010] along [1-21], in 91.8 Å² and 204 atoms; the film is strained by +2.3% and −3.7% in the plane and +0.4% along its normal", "values": {"valence_offset_eV": -4.34, "conduction_offset_eV": 1.84, "work_of_separation_J_per_m2": 0.46, "shortest_distance_across_A": 1.97, "interface_dipole_eV": -0.7, "alignment": "straddling (type I), with the lower conduction edge in GeTe and the higher valence edge in GeTe"}, "standard_errors": {}, "definitions": {"valence_offset_eV": "The film's valence edge less the substrate's.", "conduction_offset_eV": "The film's conduction edge less the substrate's.", "work_of_separation_J_per_m2": "The energy to part the interface into two relaxed slabs, with the film still strained.", "shortest_distance_across_A": "The shortest distance between an atom of the substrate and one of the film.", "interface_dipole_eV": "How far joining raises the film's levels against the substrate's, from where a common vacuum level puts them."}, "search": ["the learned potential PET-MAD, with D3's dispersion, relaxed 32 placings, and has a work of separation of 0.56 J/m² for this one", "GeTe(111) is made neutral by a partly filled outer plane, and ends, before relaxing and in 2 cells of its face, in Ge, Te₂ at 1.7 Å", "SrSiO₃ ends, before relaxing and in one cell of its face, in O₂, Sr₂ at 1.0 Å, Si₂O₂ at 1.5 Å, O₄ at 1.7 Å"], "other_endings": [], "bonding": "shortest distance across 1.97 Å (O–Ge, the film's atom first); contacts within 1.17 times their covalent radii and 0.7 Å of both atoms' shortest: O–Ge 2.2 per nm² at 1.97–2.01 Å, Sr–Te 3.3 per nm² at 3.63–3.85 Å", "structure": {"cell_A": [[0.0, 7.281, 0.0], [-12.611, 0.0, 0.0], [0.0, 0.0, 57.6]], "symbols": "Ge Te Te Ge Ge Te Te Ge Ge Te Te Ge Ge Te Te Ge Ge Te Te Ge Ge Te Te Ge Ge Te Te Ge Ge Te Te Ge Ge Te Te Ge Ge Te Te Ge Ge Te Te Ge Ge Te Te Ge Ge Te Te Ge Ge Te Te Ge Ge Te Te Ge Ge Te Te Ge Ge Te Te Ge Ge Te Te Ge Ge Te Te Ge Ge Te Te Ge Ge Te Te Ge O O Sr Sr Si Si O O O O O O Sr Sr Si Si O O O O O O O O Si Si Sr Sr O O O O Sr Sr Si Si O O O O O O Sr Sr Si Si O O O O O O O O Si Si Sr Sr O O O O Sr Sr Si Si O O O O O O Sr Sr Si Si O O O O O O O O Si Si Sr Sr O O O O Sr Sr Si Si O O O O O O Sr Sr Si Si O O O O O O O O Si Si Sr Sr O O", "substrate_atoms": 84, "positions_from_the_learned_potential_A": [[-6.29, 6.06, 6.75], [-8.39, 4.82, 8.12], [-6.3, 1.15, 8.14], [-8.4, 0.04, 9.67], [-6.3, 3.71, 10.19], [-6.3, 6.01, 11.74], [-8.4, 2.41, 11.66], [-6.31, 1.21, 13.42], [-4.2, 4.85, 13.42], [-8.41, 7.28, 15.14], [-6.31, 3.64, 15.14], [-8.41, 2.43, 16.86], [-6.31, 6.07, 16.86], [-6.31, 1.21, 18.57], [-4.2, 4.85, 18.57], [-6.31, 3.64, 20.29], [-8.41, 7.28, 20.29], [-8.41, 2.43, 22.0], [-6.31, 6.07, 22.0], [-8.41, 4.85, 23.72], [-6.31, 1.21, 23.72], [-6.31, 3.67, 25.39], [-8.37, 0.09, 25.49], [-6.31, 6.0, 26.92], [-8.41, 2.3, 27.47], [-8.42, 4.7, 29.58], [-6.23, 1.15, 28.96], [-6.95, 2.85, 30.92], [-2.09, 6.06, 6.75], [-4.19, 4.82, 8.12], [-2.1, 1.15, 8.14], [-4.2, 0.04, 9.67], [-2.1, 3.71, 10.19], [-2.1, 6.01, 11.74], [-4.2, 2.41, 11.66], [-2.1, 1.21, 13.42], [-0.0, 4.85, 13.42], [-4.2, 7.28, 15.14], [-2.1, 3.64, 15.14], [-4.2, 2.43, 16.86], [-2.1, 6.07, 16.86], [-2.1, 1.21, 18.57], [-0.0, 4.85, 18.57], [-2.1, 3.64, 20.29], [-4.2, 7.28, 20.29], [-4.2, 2.43, 22.0], [-2.1, 6.07, 22.0], [-4.2, 4.85, 23.72], [-2.1, 1.21, 23.72], [-2.1, 3.62, 25.33], [-4.24, 7.22, 25.45], [-2.28, 6.16, 27.25], [-4.13, 2.47, 27.51], [-4.16, 4.88, 28.98], [-2.06, 1.15, 28.92], [-1.95, 4.14, 30.4], [-10.49, 6.06, 6.75], [-12.6, 4.82, 8.12], [-10.5, 1.15, 8.14], [-12.6, 0.04, 9.67], [-10.5, 3.71, 10.19], [-10.51, 6.01, 11.74], [-12.61, 2.41, 11.66], [-10.51, 1.21, 13.42], [-8.41, 4.85, 13.42], [0.0, 7.28, 15.14], [-10.51, 3.64, 15.14], [0.0, 2.43, 16.86], [-10.51, 6.07, 16.86], [-10.51, 1.21, 18.57], [-8.41, 4.85, 18.57], [-10.51, 3.64, 20.29], [0.0, 7.28, 20.29], [0.0, 2.43, 22.0], [-10.51, 6.07, 22.0], [0.0, 4.85, 23.72], [-10.51, 1.21, 23.72], [-10.48, 3.7, 25.41], [-12.55, 0.0, 25.43], [-10.55, 6.05, 26.9], [-0.07, 2.35, 27.33], [-12.52, 4.97, 28.78], [-10.62, 1.28, 28.99], [-10.78, 3.62, 30.4], [-3.18, 2.62, 50.85], [-9.49, 4.59, 50.85], [-11.32, 3.41, 49.84], [-5.02, 3.8, 49.84], [-2.37, 2.1, 49.62], [-8.68, 5.12, 49.62], [-8.73, 6.77, 49.38], [-2.42, 0.44, 49.38], [-4.4, 5.93, 49.12], [-10.71, 1.29, 49.13], [-0.85, 2.47, 49.29], [-7.15, 4.75, 49.29], [-6.44, 7.11, 48.25], [-0.13, 0.1, 48.25], [-9.56, 0.51, 48.38], [-3.25, 6.71, 48.38], [-9.5, 4.49, 48.27], [-3.19, 2.73, 48.27], [-11.99, 4.8, 47.67], [-5.68, 2.42, 47.67], [-8.47, 1.26, 47.49], [-2.17, 5.96, 47.48], [-4.07, 0.42, 47.29], [-10.37, 6.8, 47.29], [-10.52, 5.14, 47.14], [-4.21, 2.08, 47.14], [-1.4, 3.74, 46.81], [-7.7, 3.48, 46.81], [-6.88, 6.06, 46.16], [-0.58, 1.17, 46.17], [-9.93, 4.76, 45.71], [-3.62, 2.46, 45.72], [-2.7, 7.18, 45.12], [-9.0, 0.04, 45.11], [-6.18, 5.71, 44.79], [-12.48, 1.5, 44.79], [-12.6, 3.16, 44.59], [-6.31, 4.05, 44.6], [-8.18, 2.28, 44.46], [-1.87, 4.94, 44.45], [-4.69, 6.06, 44.39], [-11.01, 1.1, 44.38], [-10.26, 3.61, 43.56], [-3.95, 3.61, 43.56], [-0.8, 4.19, 43.56], [-7.11, 3.02, 43.56], [-0.81, 0.85, 43.57], [-7.09, 6.36, 43.55], [-3.22, 1.15, 42.73], [-9.51, 6.11, 42.74], [-12.33, 4.93, 42.66], [-6.03, 2.27, 42.67], [-7.91, 4.05, 42.53], [-1.6, 3.16, 42.52], [-1.73, 1.51, 42.33], [-8.03, 5.71, 42.33], [-5.21, 0.04, 42.01], [-11.52, 7.17, 42.01], [-10.64, 2.45, 41.39], [-4.32, 4.8, 41.41], [-1.02, 1.13, 40.96], [-7.34, 6.05, 40.95], [-6.46, 3.54, 40.35], [-0.14, 3.68, 40.34], [-9.93, 2.07, 40.02], [-3.63, 5.14, 40.02], [-3.74, 6.8, 39.82], [-10.06, 0.41, 39.83], [-11.94, 5.92, 39.69], [-5.63, 1.3, 39.68], [-8.44, 2.42, 39.62], [-2.15, 4.74, 39.61], [-1.4, 7.25, 38.79], [-7.71, 7.25, 38.79], [-4.55, 0.55, 38.79], [-10.86, 6.66, 38.79], [-4.57, 4.49, 38.8], [-10.85, 2.72, 38.78], [-6.97, 4.79, 37.96], [-0.65, 2.47, 37.97], [-3.48, 1.29, 37.89], [-9.78, 5.91, 37.9], [-11.67, 0.41, 37.76], [-5.35, 6.8, 37.75], [-5.48, 5.15, 37.56], [-11.79, 2.07, 37.56], [-8.96, 3.67, 37.31], [-2.66, 3.54, 37.27], [-1.71, 6.2, 36.53], [-8.05, 0.99, 36.55], [-4.77, 4.8, 36.18], [-11.09, 2.39, 36.17], [-10.26, 7.14, 35.58], [-3.95, 0.09, 35.58], [-1.1, 5.78, 35.13], [-7.42, 1.45, 35.17], [-7.56, 3.12, 35.13], [-1.26, 4.11, 35.05], [-3.14, 2.29, 34.99], [-9.49, 4.91, 35.07], [-12.26, 6.1, 34.57], [-5.96, 1.13, 34.62], [-5.25, 3.67, 34.11], [-11.54, 3.54, 34.1], [-8.37, 4.23, 34.17], [-2.07, 3.02, 34.07], [-8.45, 0.86, 33.98], [-2.14, 6.4, 33.97], [-10.74, 1.18, 32.85], [-4.47, 6.1, 32.9], [-7.24, 5.08, 33.47], [-0.94, 2.23, 33.29], [-2.97, 4.0, 33.08], [-9.21, 3.27, 33.12], [-9.24, 1.67, 32.76], [-2.97, 5.63, 32.77], [-0.24, 0.27, 32.19], [-6.57, 6.97, 32.29], [-8.27, 1.49, 31.47], [-2.03, 5.82, 31.46]], "relaxed_positions_A": [[-6.29, 6.06, 6.75], [-8.39, 4.82, 8.12], [-6.3, 1.15, 8.14], [-8.4, 0.04, 9.67], [-6.3, 3.71, 10.19], [-6.3, 6.01, 11.74], [-8.4, 2.41, 11.66], [-6.31, 1.21, 13.42], [-4.2, 4.85, 13.42], [-8.41, 7.28, 15.14], [-6.31, 3.64, 15.14], [-8.41, 2.43, 16.86], [-6.31, 6.07, 16.86], [-6.31, 1.21, 18.57], [-4.2, 4.85, 18.57], [-6.31, 3.64, 20.29], [-8.41, 7.28, 20.29], [-8.41, 2.43, 22.0], [-6.31, 6.07, 22.0], [-8.41, 4.85, 23.72], [-6.31, 1.21, 23.72], [-6.33, 3.65, 25.44], [-8.37, 0.07, 25.5], [-6.28, 6.02, 26.91], [-8.43, 2.34, 27.37], [-8.48, 4.68, 29.5], [-6.23, 1.16, 28.87], [-6.99, 2.81, 30.83], [-2.09, 6.06, 6.75], [-4.19, 4.82, 8.12], [-2.1, 1.15, 8.14], [-4.2, 0.04, 9.67], [-2.1, 3.71, 10.19], [-2.1, 6.01, 11.74], [-4.2, 2.41, 11.66], [-2.1, 1.21, 13.42], [0.0, 4.85, 13.42], [-4.2, 7.28, 15.14], [-2.1, 3.64, 15.14], [-4.2, 2.43, 16.86], [-2.1, 6.07, 16.86], [-2.1, 1.21, 18.57], [0.0, 4.85, 18.57], [-2.1, 3.64, 20.29], [-4.2, 7.28, 20.29], [-4.2, 2.43, 22.0], [-2.1, 6.07, 22.0], [-4.2, 4.85, 23.72], [-2.1, 1.21, 23.72], [-2.1, 3.64, 25.36], [-4.25, 7.26, 25.45], [-2.31, 6.18, 27.19], [-4.13, 2.5, 27.43], [-4.19, 4.89, 28.95], [-2.1, 1.18, 28.89], [-1.95, 4.15, 30.31], [-10.49, 6.06, 6.75], [-12.6, 4.82, 8.12], [-10.5, 1.15, 8.14], [-12.6, 0.04, 9.67], [-10.5, 3.71, 10.19], [-10.51, 6.01, 11.74], [-12.61, 2.41, 11.66], [-10.51, 1.21, 13.42], [-8.41, 4.85, 13.42], [0.0, 7.28, 15.14], [-10.51, 3.64, 15.14], [0.0, 2.43, 16.86], [-10.51, 6.07, 16.86], [-10.51, 1.21, 18.57], [-8.41, 4.85, 18.57], [-10.51, 3.64, 20.29], [0.0, 7.28, 20.29], [0.0, 2.43, 22.0], [-10.51, 6.07, 22.0], [0.0, 4.85, 23.72], [-10.51, 1.21, 23.72], [-10.46, 3.68, 25.42], [-12.56, 0.02, 25.46], [-10.56, 6.08, 26.88], [-0.09, 2.32, 27.32], [-12.52, 5.03, 28.74], [-10.64, 1.24, 28.96], [-10.84, 3.61, 30.31], [-3.19, 2.61, 50.74], [-9.5, 4.57, 50.74], [-11.33, 3.4, 49.72], [-5.02, 3.79, 49.73], [-2.38, 2.08, 49.51], [-8.68, 5.1, 49.51], [-8.73, 6.76, 49.27], [-2.43, 0.42, 49.27], [-4.41, 5.91, 49.01], [-10.71, 1.27, 49.02], [-0.85, 2.45, 49.17], [-7.16, 4.73, 49.18], [-6.44, 7.09, 48.14], [-0.14, 0.09, 48.14], [-9.56, 0.49, 48.27], [-3.26, 6.69, 48.27], [-9.5, 4.47, 48.15], [-3.2, 2.71, 48.16], [-11.99, 4.79, 47.56], [-5.69, 2.4, 47.56], [-8.48, 1.25, 47.38], [-2.17, 5.94, 47.37], [-4.07, 0.41, 47.18], [-10.38, 6.78, 47.18], [-10.52, 5.13, 47.03], [-4.22, 2.06, 47.03], [-1.4, 3.72, 46.7], [-7.71, 3.46, 46.7], [-6.89, 6.05, 46.05], [-0.59, 1.15, 46.06], [-9.94, 4.74, 45.6], [-3.63, 2.44, 45.6], [-2.71, 7.16, 45.01], [-9.0, 0.02, 45.0], [-6.18, 5.69, 44.68], [-12.49, 1.49, 44.68], [-12.61, 3.14, 44.48], [-6.31, 4.04, 44.49], [-8.19, 2.27, 44.35], [-1.88, 4.93, 44.34], [-4.69, 6.04, 44.27], [-11.01, 1.08, 44.27], [-10.26, 3.59, 43.45], [-3.96, 3.59, 43.45], [-0.8, 4.18, 43.45], [-7.11, 3.0, 43.45], [-0.82, 0.83, 43.46], [-7.1, 6.35, 43.44], [-3.23, 1.14, 42.62], [-9.52, 6.09, 42.63], [-12.34, 4.91, 42.55], [-6.04, 2.25, 42.56], [-7.92, 4.04, 42.42], [-1.61, 3.14, 42.41], [-1.73, 1.49, 42.22], [-8.04, 5.69, 42.22], [-5.21, 0.02, 41.89], [-11.53, 7.15, 41.9], [-10.64, 2.43, 41.28], [-4.33, 4.79, 41.3], [-1.02, 1.11, 40.85], [-7.34, 6.04, 40.83], [-6.46, 3.52, 40.24], [-0.15, 3.66, 40.23], [-9.94, 2.05, 39.91], [-3.63, 5.13, 39.91], [-3.75, 6.78, 39.71], [-10.07, 0.4, 39.72], [-11.94, 5.91, 39.58], [-5.63, 1.29, 39.57], [-8.45, 2.4, 39.5], [-2.16, 4.73, 39.5], [-1.41, 7.23, 38.68], [-7.71, 7.23, 38.68], [-4.56, 0.54, 38.68], [-10.87, 6.64, 38.68], [-4.57, 4.47, 38.69], [-10.85, 2.7, 38.67], [-6.98, 4.78, 37.85], [-0.66, 2.45, 37.86], [-3.48, 1.27, 37.78], [-9.79, 5.89, 37.79], [-11.68, 0.4, 37.65], [-5.36, 6.79, 37.64], [-5.49, 5.13, 37.45], [-11.79, 2.05, 37.45], [-8.97, 3.66, 37.16], [-2.66, 3.53, 37.13], [-1.69, 6.14, 36.49], [-8.04, 1.01, 36.48], [-4.77, 4.77, 36.08], [-11.09, 2.39, 36.07], [-10.25, 7.14, 35.44], [-3.94, 0.05, 35.45], [-1.07, 5.73, 35.07], [-7.4, 1.45, 35.09], [-7.54, 3.12, 35.04], [-1.24, 4.07, 34.97], [-3.13, 2.26, 34.9], [-9.47, 4.9, 34.97], [-12.22, 6.04, 34.53], [-5.92, 1.14, 34.57], [-5.23, 3.64, 33.98], [-11.52, 3.54, 33.96], [-8.34, 4.23, 34.07], [-2.05, 2.98, 33.98], [-8.4, 0.86, 33.9], [-2.1, 6.37, 33.93], [-10.72, 1.15, 32.84], [-4.44, 6.1, 32.88], [-7.21, 5.09, 33.39], [-0.92, 2.18, 33.2], [-2.94, 3.99, 33.01], [-9.18, 3.25, 33.03], [-9.22, 1.64, 32.68], [-2.94, 5.62, 32.71], [-0.19, 0.28, 31.99], [-6.53, 6.96, 32.18], [-8.29, 1.44, 31.38], [-2.01, 5.83, 31.41]], "largest_force_eV_per_A": 0.072}, "notes_on_the_results": {"warnings": ["GeTe's bare levels, and so the dipole, are those of its partly filled plane, and may be far from a real surface's. So may the line-up, where the crystals hardly bond."]}, "run_times": ["structure search with the learned potential PET-MAD and D3 (204 atoms): 490 s on 16 vCPUs (Intel Xeon).", "r²SCAN+rVV10 potentials and edges of a bulk crystal in our DFT code, 2 runs (2 to 30 atoms): 3 to 16 s each on 16 vCPUs (AMD EPYC).", "HSE06 band edges of a bulk crystal in our DFT code (2 atoms): 5 s on 16 vCPUs (AMD EPYC).", "HSE06 band edges of a bulk crystal in our DFT code (30 atoms): 9 s on 60 vCPUs (AMD EPYC).", "r²SCAN+rVV10 relaxation of a slab in our DFT code, 3 runs (84 to 204 atoms): 80 to 1,394 s each on 16 vCPUs (AMD EPYC).", "r²SCAN+rVV10 single point of a slab in our DFT code, 3 runs (84 to 204 atoms): 52 to 411 s each on 16 vCPUs (AMD EPYC, Intel Xeon)."]}